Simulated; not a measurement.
{"title": "Ordered monolayers of R–SH (R = dodecyl) on bare θ-TaN(0001), ending in Ta", "method": "Plane-wave PAW DFT in VASP 6.6.1, at 0 K with no vibrations. rev-vdW-DF2 relaxed the structures, and r²SCAN+rVV10, optB88-vdW and BEEF-vdW are single points on those. The three vdW-DFs use VASP's recommended PAW datasets at 500 eV, and r²SCAN+rVV10 harder ones at 600 eV. The single points have real-space projectors, a dipole correction and on a metal a finer mesh of k-points than the relaxations. Smearing is Gaussian, of 0.15 eV on a metal and otherwise 0.03, and energies are extrapolated to none. At each density, rigid molecules with extended chains were packed from random starts, the learned potential PET-MAD-S with D3 relaxed and varied the best of those, and DFT relaxed the lowest few. The free molecule is the lowest of up to four conformers, with its chain extended.", "known_errors": "This kind of calculation missed our marks against measured monolayers, each of which was compared at its measured density, or else at the one with the lowest energy per molecule. For 33 layers the change of work function was off by 0.5 to 0.6 eV (69 to 87%, by the functional), mostly too negative, which is about as poor as guessing one value. Only 8 of those were measured from a clean face, and there rev-vdW-DF2 was off by 0.4 eV (56%). The tilts of 22 were off by 23° (109%), mostly too large. The thicknesses of 13 were off by 18%, and the densities of 18 by 19%, both mostly too small. The energies are unchecked. A second, harder search of 55 random layers found a packing over 0.1 eV lower for 3 of them, by up to 0.3 eV (16%). It moved their changes of work function, which depend strongly on the packing, by about 0.14 eV (12%) on average, and by up to 1.6 eV. Finer k-points moved 16 layers' energies by at most 0.02 eV (0.3% on average). The layer is a perfect crystal with at most three molecules in its cell, on a flat face. So small a cell can space the heads unevenly, which overstates a layer's crowding. A real layer has disordered chains, domains and pinholes, and may rebuild the face, as thiolates do on Cu, Ag and Au by binding adatoms. The search started from the stated form of the head, with acidic protons free to move, so another form may be lower. No barrier to forming the layer, or to its falling apart, was calculated. The energies leave out the entropy that a gas loses on binding, and any solvent, so they don't by themselves say which density forms. ", "face": {"name": "bare θ-TaN(0001), ending in Ta", "made": "The slab was cut from the bulk crystal, with 7 atomic layers, and Ta outermost on both sides. The lowest 3 are held at the bulk's places. It keeps the lattice constants of r²SCAN+rVV10, and was relaxed again in each layer's own cell.", "caveat": "θ-TaN has the structure of WC, and isn't the usual hexagonal phase, ε. Barrier films are mostly cubic or amorphous.", "known_error": "The values are for the face as it was prepared, unless a doubt says otherwise."}, "molecule": {"formula": "C₁₂H₂₆S", "smiles": "SCCCCCCCCCCCC", "R": "dodecyl"}, "equation": "R–SH → RS* + ½ H₂", "notation": "* marks what is on the face, and a negative energy is downhill from the clean face and the gas. A tilt is from the face's normal, and the thickness runs from the clean face's highest atom to each molecule's highest, both other than H, and is averaged over the cell's molecules. The change of work function is that of the vacuum level over the face, against that under the slab.", "layers": [{"molecules_per_nm²": 5.38, "area_per_molecule_Å²": 18.6, "molecules_in_the_cell": 2, "k_points": "6×9", "energy_per_area_in_rev-vdW-DF2_eV_per_nm²": -19.3, "work_function_of_the_clean_slab_eV": {"rev-vdW-DF2": 5.29, "r²SCAN+rVV10": 5.24, "optB88-vdW": 5.27, "BEEF-vdW": 5.25}, "tilt_of_each_tail_degrees": [26, 23], "thickness_Å": 15.9, "gauche_bonds_within_the_cell's_tails": 0, "each_molecule's_bonds_to_the_face_Å": ["S–Ta 2.46, S–Ta 2.54, S–Ta 2.65"], "packings_relaxed_with_the_potential": 80, "DFT's_other_packings_above_it_eV_per_molecule": [0.05, 0.09]}, {"molecules_per_nm²": 4.48, "area_per_molecule_Å²": 22.3, "molecules_in_the_cell": 1, "k_points": "9×9", "energy_per_area_in_rev-vdW-DF2_eV_per_nm²": -17.6, "work_function_of_the_clean_slab_eV": {"rev-vdW-DF2": 5.31, "r²SCAN+rVV10": 5.25, "optB88-vdW": 5.27, "BEEF-vdW": 5.26}, "tilt_of_each_tail_degrees": [40], "thickness_Å": 13.6, "gauche_bonds_within_the_cell's_tails": 0, "each_molecule's_bonds_to_the_face_Å": ["S–Ta 2.46, S–Ta 2.47, S–Ta 2.73"], "packings_relaxed_with_the_potential": 54, "DFT's_other_packings_above_it_eV_per_molecule": [0.0, 0.02]}, {"molecules_per_nm²": 3.84, "area_per_molecule_Å²": 26.0, "molecules_in_the_cell": 2, "k_points": "4×8", "energy_per_area_in_rev-vdW-DF2_eV_per_nm²": -15.0, "work_function_of_the_clean_slab_eV": {"rev-vdW-DF2": 5.29, "r²SCAN+rVV10": 5.24, "optB88-vdW": 5.26, "BEEF-vdW": 5.25}, "tilt_of_each_tail_degrees": [48, 48], "thickness_Å": 12.3, "gauche_bonds_within_the_cell's_tails": 0, "each_molecule's_bonds_to_the_face_Å": ["S–Ta 2.45, S–Ta 2.47, S–Ta 2.70", "S–Ta 2.47, S–Ta 2.47, S–Ta 2.70"], "packings_relaxed_with_the_potential": 80, "DFT's_other_packings_above_it_eV_per_molecule": [0.0]}], "between_the_densities": {"molecules_per_nm²_with_the_lowest_energy_per_molecule": {"rev-vdW-DF2": 4.48, "r²SCAN+rVV10": 3.84, "optB88-vdW": 4.48, "BEEF-vdW": 3.84}, "one_density_is_within_0.05_eV_of_the_lowest_in_every_method": true, "note": "An added molecule's energy is a small difference between two layers, which magnifies their errors several times."}, "structure_of_one_layer": {"molecules_per_nm²": 4.48, "cell_Å": [[2.537, 4.395, 0.0], [-5.075, 0.0, 0.0], [0.0, 0.0, 42.0]], "atoms_Å": ["Ta -2.54 1.47 1.00 held", "N -1.69 2.93 2.44 held", "Ta -2.54 1.47 3.88 held", "N -1.69 2.93 5.33", "Ta -2.54 1.47 6.78", "N -1.69 2.93 8.24", "Ta -2.57 1.43 9.67", "Ta 0.00 0.00 1.00 held", "N 0.85 1.47 2.44 held", "Ta 0.00 0.00 3.88 held", "N 0.85 1.46 5.33", "Ta 0.00 -0.00 6.78", "N 0.84 1.46 8.21", "Ta -0.01 0.02 9.69", "Ta 0.00 2.93 1.00 held", "N -1.69 0.00 2.44 held", "Ta 0.00 2.93 3.88 held", "N -1.69 -0.00 5.33", "Ta -0.00 2.93 6.78", "N -1.68 0.00 8.20", "Ta 0.05 2.94 9.67", "S -1.53 2.67 11.53", "C -2.40 4.06 12.46", "C -3.27 3.43 13.54", "C -4.08 4.47 14.31", "C -4.87 3.88 15.47", "C -5.76 4.89 16.18", "C -6.46 4.34 17.41", "C -7.39 5.34 18.09", "C -8.04 4.81 19.37", "C -8.98 5.82 20.02", "C -9.60 5.33 21.33", "C -10.53 6.36 21.98", "C -11.12 5.88 23.31", "H -3.09 4.67 11.81", "H -1.61 4.71 12.85", "H -2.62 2.87 14.24", "H -3.95 2.70 13.07", "H -3.41 5.27 14.69", "H -4.76 4.98 13.60", "H -5.50 3.04 15.10", "H -4.17 3.43 16.20", "H -5.15 5.77 16.48", "H -6.51 5.28 15.47", "H -5.70 3.99 18.14", "H -7.04 3.43 17.13", "H -8.18 5.65 17.37", "H -6.83 6.26 18.32", "H -8.59 3.88 19.15", "H -7.25 4.53 20.09", "H -9.79 6.08 19.31", "H -8.43 6.76 20.21", "H -8.79 5.07 22.04", "H -10.16 4.39 21.15", "H -11.34 6.61 21.28", "H -9.96 7.30 22.14", "H -10.33 5.67 24.04", "H -11.70 4.96 23.17", "H -11.80 6.64 23.74"]}, "run_times": ["rev-vdW-DF2 relaxation of a molecule in VASP, with the learned potential PET-MAD-S choosing the steps, 2 runs (39 atoms): 254 to 431 s each on 32 vCPUs (AMD EPYC).", "single points of a molecule in VASP, in rev-vdW-DF2, optB88-vdW, BEEF-vdW (39 atoms): 370 s on 32 vCPUs (AMD EPYC).", "single points of a molecule in VASP, in r²SCAN+rVV10 (39 atoms): 375 s on 32 vCPUs (AMD EPYC).", "rev-vdW-DF2 relaxation of a molecule in VASP, with the learned potential PET-MAD-S choosing the steps (2 atoms): 160 s on 8 vCPUs (AMD EPYC).", "single points of a molecule in VASP, in rev-vdW-DF2, optB88-vdW, BEEF-vdW (2 atoms): 206 s on 8 vCPUs (AMD EPYC).", "single points of a molecule in VASP, in r²SCAN+rVV10 (2 atoms): 183 s on 8 vCPUs (AMD EPYC).", "search over packings with the learned potential PET-MAD-S and D3, 2 runs (111 to 125 atoms): 516 to 805 s each on 32 vCPUs (AMD EPYC, Intel Xeon).", "rev-vdW-DF2 relaxation in VASP, with the learned potential PET-MAD-S choosing the steps, 9 runs (59 to 125 atoms): 950 to 8,791 s each on 32 vCPUs (AMD EPYC).", "rev-vdW-DF2 relaxation in VASP, with the learned potential PET-MAD-S choosing the steps, 7 runs (21 to 49 atoms): 936 to 2,890 s each on 16 vCPUs (AMD EPYC, Intel Xeon).", "single points in VASP, in rev-vdW-DF2, optB88-vdW, BEEF-vdW, 3 runs (59 to 125 atoms): 1,781 to 4,337 s each on 32 vCPUs (AMD EPYC, Intel Xeon).", "single points in VASP, in r²SCAN+rVV10, 6 runs (21 to 125 atoms): 2,293 to 7,714 s each on 32 vCPUs (AMD EPYC, Intel Xeon).", "single points in VASP, in rev-vdW-DF2, with spin, 3 runs (59 to 125 atoms): 854 to 1,558 s each on 32 vCPUs (AMD EPYC).", "single points in VASP, in rev-vdW-DF2, optB88-vdW, BEEF-vdW, 3 runs (21 to 49 atoms): 1,378 to 3,958 s each on 16 vCPUs (AMD EPYC).", "search over packings with the learned potential PET-MAD-S and D3 (59 atoms): 158 s on 16 vCPUs (Intel Xeon)."]}